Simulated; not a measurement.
{"formula": "FrF2", "space_group": "I4/mmm", "property": "magnetic ordering temperature, exchange couplings and magnons", "method": {"name": "r²SCAN linear response, with a classical Monte Carlo", "program": "The DFT code and UppASD 6.0.2", "known_error": "Our tests had too few crystals with such spins to give its error."}, "notes": ["The spins are turned slightly, with all the electrons free to relax, and the energy is mapped on E = −Σ J e·e over pairs of unit vectors, so a positive J favours parallel spins.", "The response is on a k-mesh of 147 points, with 72 empty bands and a smearing of 0.05 eV.", "The Curie–Weiss temperature is much rougher than an ordering temperature, and can have the wrong sign where couplings compete.", "With the same couplings, quantum spins S would have mean-field and Curie–Weiss temperatures (S + 1)/S times as large as these classical ones.", "The values leave out spin–orbit coupling.", "The remaining notes are on the crystal's structure and ground state.", "Nearly all the compounds of Fr from which the hull is built are copies of like elements' compounds, so a missing competing phase is likelier than usual.", "Where the moments lie on non-metals, the gap in r²SCAN can be far narrower than a hybrid functional's.", "With spin–orbit coupling a gap in r²SCAN is usually too narrow, so it needn't be nearer the real one than the gap without.", "r²SCAN can choose the wrong magnetic order, or give one to a crystal that really has none."], "caution": "Some of these results are doubtful; see the notes after them.", "structure": {"cell": {"a": 4.302, "c": 7.991}, "sites": [["Fr", "2a", 0, 0, 0], ["F", "4e", 0, 0, 0.377]], "relaxed_in": "r²SCAN", "starting_structure": "a guess, made by putting other elements into another crystal's structure, with its cell estimated from like compounds, by learned potentials and a fit to DFT's volumes"}, "values": {"neel_temperature_K": null}, "ground_state": {"method": "r²SCAN", "program": "dft", "energy_above_hull_meV_per_atom": 0, "magnetic_order": "antiferromagnetic"}, "notes_on_the_results": {"notes": ["None of the figures below is given as a value, since its spins lie on molecules or small clusters, whose atoms turn together, and the model takes each atom for a spin of its own.", "In this calculation it is an insulator. Its spins are F 0.49 μB, with what they induce around them.", "The chief couplings in meV, each with the first atom's number of such neighbours and how their spins lie: F–F +346.1 (1 at 1.97 Å, parallel), −0.12 (4 at 3.66 Å, half opposed), −1.2 (2 at 7.99 Å, opposed).", "All of one atom's couplings add up to: F +348 meV. In such a sum each counts as positive where it favours this order. The model fades them out between 7 and 14 Å, and each sum is of the faded ones, though the chief couplings are given whole. In the model, parallel spins lie 2.1 meV per spin above this order, with the structure held.", "In the model this order is stable against every small turn, so no spiral, canting or other order lies lower.", "In a classical Monte Carlo (UppASD) it is disordered even at a twenty-fifth of the 1350 K of mean field, so no ordering temperature or magnons are given. Its couplings of over a twentieth of the strongest join the spins only into small groups. The Curie–Weiss temperature is +1330 K for these classical spins."]}, "run_times": {"this_property": ["r²SCAN single point (6 atoms, 120 k-points, spin-polarised, light settings): 11 s on 4 vCPUs (Intel Xeon).", "r²SCAN single point with exchange couplings (6 atoms, 147 k-points, spin-polarised): 4.9 min on 4 vCPUs (Intel Xeon).", "UppASD, classical Heisenberg Monte Carlo temperature scan with the model's ground state and spin waves (4 spins and 658 couplings per cell, supercells of some thousands of spins): 6 s on 16 vCPUs (AMD EPYC).", "Together these used 22 vCPU-minutes."]}}